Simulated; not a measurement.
{"series": "N₂ molecules in amorphous InGaZnO₄", "what_changes": "its density, by the room that its melt was given", "about": "These values are gathered from the members' own records, and the series may have further members that aren't given here. A pair of members is compared in the methods that have both. The methods disagree on it if two put it in opposite orders, each by more than any stated margin, and it's otherwise too close to tell if one is within that margin. Signs are counted likewise. A percentage is null where the mean size is within the margin. Agreement between methods doesn't show that they're right.", "quantities": [{"quantity": "the mean over sites of the barrier of the lowest hop found at charge 0 (N₂ moves to another place), in eV", "methods_and_checks": ["Plane-wave PAW DFT in our DFT code, in periodic amorphous cells of about 72 metal atoms that a learned potential quenched and r²SCAN relaxed. r²SCAN found the structures, and the hybrids are single points there. DD-PBE0 has 1/ε∞ of exact exchange, and HISS is a double range-separated hybrid. Each site is an O that was chosen beside its cell's widest void. \"HSE06, relaxed\" is no single point, but has each structure converged again in HSE06. At each charge DFT relaxed starting structures about the site. Where a first round of those gave a form of the wanted sort, with an even number of electrons, a learned potential proposed more. The lowest form of that sort was taken, which needn't be the lowest in the cell. Where hops were searched, it then settled, step by step, into any lower minimum that it reaches with its charge kept, either over less than 0.2 eV or, if that minimum is no hop away, by a way no higher than its lowest hop. The film wasn't annealed about it. Only whole, neutral N₂ was searched. The first starts lay within about 3.5 Å of the chosen O, and were followed wherever they relaxed to. No dispersion correction was added, which would lower a molecule's energy in the film. Its turning and rattling are treated as harmonic vibrations, which is crude in a wide void. A hop moves the defect by over 1.5 Å, or changes which anions are bonded to each other. It keeps its charge all the way, and in r²SCAN has a barrier back of at least 0.15 eV. Ways on which the charge leaves for a band weren't aimed at, and don't count. A hop may only cross the void that it's in, and leaving that can take several times as much, so the lowest doesn't show how mobile it is. It starts beside its cell's widest void, so the barriers to leaving that are probably higher than those between narrower places. A hop's barrier is r²SCAN's highest saddle over the start, with no zero-point energy or correction for images. Where it has several, those within 0.1 eV of that one were tested too, and some lower ones, as where its prefactor is large. Its rate adds the waiting time over any of them that lengthens the wait by a quarter or more in some method. An untested one may still be the slowest. A rate is along that one way, and counts no time in any minimum but the start. A hop's end may fall further. A single hop may be undone, so these aren't the activation energies of diffusion. A hop is a site's lowest of its sort in r²SCAN, even where the defect would sooner ionise. A site has no value where none of that sort was converged, and may have none where its search suggests a lower one, so those that have one needn't be typical. Nor has it one in a method in which the hop is shallow, with a filled level at its start or a counted saddle over the conduction edge or within 0.3 eV of it. Of a site's hops that end with the same sort of bonds among anions, only the lowest counts, and none does where a lower way was left unjoined. Two sites that lead to one form and hop count once. The methods share their sites, so they can agree on a difference that is only the sites' scatter. At 14 sites of seven such defects in two compositions, r²SCAN's search was repeated with about twice the starts and paths. Two, of F and Cl in an O's place, found lower starts and hadn't ended. Of the others' 14 lowest barriers, eight stayed within 0.05 eV, and six fell, by 3 to 23%, so a lower hop is often missed. Converged again in cells four times as large, in r²SCAN at the lower cutoff, 13 barriers moved by 0.06 eV (root mean square; 4% of their mean), and one of them by about 20%. Another, which moves 26 atoms, didn't converge there. At the same structures, 94 r²SCAN barriers, none of them O₂'s, differed in VASP by 0.05 eV (root mean square; 4% of their mean), and the oxide ion's by 9%. Against the RPA at the same structures, 131 barriers of F, Cl, N₂ and the oxide ion differed by 8% in r²SCAN, 4% in HSE06, 5% in DD-PBE0 and 14% in HISS (root mean squares, over their mean of 1.3 eV). These defects' prefactors weren't tested, and nor was the harmonic approximation. We know of no measured barrier or rate that is surely this defect's, so these values are unchecked."], "members": [{"member": "5.84 g/cm³, cooled at 10 K/ps", "note": "Over 8 of 8 sites, with a standard error of about 0.32.", "r²SCAN": 1.63, "HSE06": 1.68, "DD-PBE0": 1.68, "HISS": 1.76, "HSE06, relaxed": 1.67}, {"member": "5.53 g/cm³, cooled at 10 K/ps", "note": "Over 7 of 8 sites, with a standard error of about 0.41.", "r²SCAN": 1.7, "HSE06": 1.85, "DD-PBE0": 1.85, "HISS": 1.91, "HSE06, relaxed": 1.86}, {"member": "5.24 g/cm³, cooled at 10 K/ps", "note": "Over 6 of 8 sites, with a standard error of about 0.57. Those that have it needn't be typical.", "r²SCAN": 1.69, "HSE06": 1.84, "DD-PBE0": 1.83, "HISS": 1.87, "HSE06, relaxed": 1.84}], "agreement": {"margin": 0.81, "all methods": {"on_each_member's_sign": {"agree": 3, "disagree": 0}, "on_each_pair's_order": {"agree": 0, "disagree": 0, "too_close_to_tell": 3}}, "HSE06 against r²SCAN": {"on_each_member's_sign": {"agree": 3, "disagree": 0}, "on_each_pair's_order": {"agree": 0, "disagree": 0, "too_close_to_tell": 3}, "mean_difference": 0.117, "mean_absolute_difference_as_percent_of_the_mean_size": 7.0, "mean_absolute_difference_in_changes_between_members_as_percent_of_their_mean_size": null}, "DD-PBE0 against r²SCAN": {"on_each_member's_sign": {"agree": 3, "disagree": 0}, "on_each_pair's_order": {"agree": 0, "disagree": 0, "too_close_to_tell": 3}, "mean_difference": 0.113, "mean_absolute_difference_as_percent_of_the_mean_size": 6.8, "mean_absolute_difference_in_changes_between_members_as_percent_of_their_mean_size": null}, "HISS against r²SCAN": {"on_each_member's_sign": {"agree": 3, "disagree": 0}, "on_each_pair's_order": {"agree": 0, "disagree": 0, "too_close_to_tell": 3}, "mean_difference": 0.173, "mean_absolute_difference_as_percent_of_the_mean_size": 10.4, "mean_absolute_difference_in_changes_between_members_as_percent_of_their_mean_size": null}, "HSE06, relaxed against r²SCAN": {"on_each_member's_sign": {"agree": 3, "disagree": 0}, "on_each_pair's_order": {"agree": 0, "disagree": 0, "too_close_to_tell": 3}, "mean_difference": 0.117, "mean_absolute_difference_as_percent_of_the_mean_size": 7.0, "mean_absolute_difference_in_changes_between_members_as_percent_of_their_mean_size": null}}}, {"quantity": "the mean over sites of log10 of the rate per second of the lowest hop found at charge 0 (N₂ moves to another place), at 400 °C", "methods_and_checks": ["Plane-wave PAW DFT in our DFT code, in periodic amorphous cells of about 72 metal atoms that a learned potential quenched and r²SCAN relaxed. r²SCAN found the structures, and the hybrids are single points there. DD-PBE0 has 1/ε∞ of exact exchange, and HISS is a double range-separated hybrid. Each site is an O that was chosen beside its cell's widest void. \"HSE06, relaxed\" is no single point, but has each structure converged again in HSE06. At each charge DFT relaxed starting structures about the site. Where a first round of those gave a form of the wanted sort, with an even number of electrons, a learned potential proposed more. The lowest form of that sort was taken, which needn't be the lowest in the cell. Where hops were searched, it then settled, step by step, into any lower minimum that it reaches with its charge kept, either over less than 0.2 eV or, if that minimum is no hop away, by a way no higher than its lowest hop. The film wasn't annealed about it. Only whole, neutral N₂ was searched. The first starts lay within about 3.5 Å of the chosen O, and were followed wherever they relaxed to. No dispersion correction was added, which would lower a molecule's energy in the film. Its turning and rattling are treated as harmonic vibrations, which is crude in a wide void. A hop moves the defect by over 1.5 Å, or changes which anions are bonded to each other. It keeps its charge all the way, and in r²SCAN has a barrier back of at least 0.15 eV. Ways on which the charge leaves for a band weren't aimed at, and don't count. A hop may only cross the void that it's in, and leaving that can take several times as much, so the lowest doesn't show how mobile it is. It starts beside its cell's widest void, so the barriers to leaving that are probably higher than those between narrower places. A hop's barrier is r²SCAN's highest saddle over the start, with no zero-point energy or correction for images. Where it has several, those within 0.1 eV of that one were tested too, and some lower ones, as where its prefactor is large. Its rate adds the waiting time over any of them that lengthens the wait by a quarter or more in some method. An untested one may still be the slowest. A rate is along that one way, and counts no time in any minimum but the start. A hop's end may fall further. A single hop may be undone, so these aren't the activation energies of diffusion. A hop is a site's lowest of its sort in r²SCAN, even where the defect would sooner ionise. A site has no value where none of that sort was converged, and may have none where its search suggests a lower one, so those that have one needn't be typical. Nor has it one in a method in which the hop is shallow, with a filled level at its start or a counted saddle over the conduction edge or within 0.3 eV of it. Of a site's hops that end with the same sort of bonds among anions, only the lowest counts, and none does where a lower way was left unjoined. Rates are from harmonic transition-state theory with quantum modes and no thermal expansion, times Skodje and Truhlar's tunnelling factor for a parabolic barrier. A prefactor is one saddle's rate divided by exp(−barrier/kT), so it includes the zero-point energy, which the barrier leaves out. Every method's rate has r²SCAN's prefactor, in which any other mode within 15 cm⁻¹ of zero counts as 15. Two sites that lead to one form and hop count once. The methods share their sites, so they can agree on a difference that is only the sites' scatter. At 14 sites of seven such defects in two compositions, r²SCAN's search was repeated with about twice the starts and paths. Two, of F and Cl in an O's place, found lower starts and hadn't ended. Of the others' 14 lowest barriers, eight stayed within 0.05 eV, and six fell, by 3 to 23%, so a lower hop is often missed. Converged again in cells four times as large, in r²SCAN at the lower cutoff, 13 barriers moved by 0.06 eV (root mean square; 4% of their mean), and one of them by about 20%. Another, which moves 26 atoms, didn't converge there. At the same structures, 94 r²SCAN barriers, none of them O₂'s, differed in VASP by 0.05 eV (root mean square; 4% of their mean), and the oxide ion's by 9%. Against the RPA at the same structures, 131 barriers of F, Cl, N₂ and the oxide ion differed by 8% in r²SCAN, 4% in HSE06, 5% in DD-PBE0 and 14% in HISS (root mean squares, over their mean of 1.3 eV). These defects' prefactors weren't tested, and nor was the harmonic approximation. We know of no measured barrier or rate that is surely this defect's, so these values are unchecked."], "members": [{"member": "5.84 g/cm³, cooled at 10 K/ps", "note": "Over 8 of 8 sites, with a standard error of about 2.35.", "r²SCAN": 0.0, "HSE06": -0.4, "DD-PBE0": -0.4, "HISS": -1.0, "HSE06, relaxed": -0.4}, {"member": "5.53 g/cm³, cooled at 10 K/ps", "note": "Over 7 of 8 sites, with a standard error of about 3.43.", "r²SCAN": -1.7, "HSE06": -2.8, "DD-PBE0": -2.8, "HISS": -3.1, "HSE06, relaxed": -2.8}, {"member": "5.24 g/cm³, cooled at 10 K/ps", "note": "Over 6 of 8 sites, with a standard error of about 4.12. Those that have it needn't be typical.", "r²SCAN": -1.0, "HSE06": -2.1, "DD-PBE0": -2.0, "HISS": -2.4, "HSE06, relaxed": -2.1}], "agreement": {"margin": 5.82, "all methods": {"on_each_member's_sign": {"agree": 0, "disagree": 0, "too_close_to_tell": 3}, "on_each_pair's_order": {"agree": 0, "disagree": 0, "too_close_to_tell": 3}}, "HSE06 against r²SCAN": {"on_each_member's_sign": {"agree": 0, "disagree": 0, "too_close_to_tell": 3}, "on_each_pair's_order": {"agree": 0, "disagree": 0, "too_close_to_tell": 3}, "mean_difference": -0.867, "mean_absolute_difference_as_percent_of_the_mean_size": null, "mean_absolute_difference_in_changes_between_members_as_percent_of_their_mean_size": null}, "DD-PBE0 against r²SCAN": {"on_each_member's_sign": {"agree": 0, "disagree": 0, "too_close_to_tell": 3}, "on_each_pair's_order": {"agree": 0, "disagree": 0, "too_close_to_tell": 3}, "mean_difference": -0.833, "mean_absolute_difference_as_percent_of_the_mean_size": null, "mean_absolute_difference_in_changes_between_members_as_percent_of_their_mean_size": null}, "HISS against r²SCAN": {"on_each_member's_sign": {"agree": 0, "disagree": 0, "too_close_to_tell": 3}, "on_each_pair's_order": {"agree": 0, "disagree": 0, "too_close_to_tell": 3}, "mean_difference": -1.27, "mean_absolute_difference_as_percent_of_the_mean_size": null, "mean_absolute_difference_in_changes_between_members_as_percent_of_their_mean_size": null}, "HSE06, relaxed against r²SCAN": {"on_each_member's_sign": {"agree": 0, "disagree": 0, "too_close_to_tell": 3}, "on_each_pair's_order": {"agree": 0, "disagree": 0, "too_close_to_tell": 3}, "mean_difference": -0.867, "mean_absolute_difference_as_percent_of_the_mean_size": null, "mean_absolute_difference_in_changes_between_members_as_percent_of_their_mean_size": null}}}, {"quantity": "the mean over sites of the formation energy at charge 0, in eV", "methods_and_checks": ["Plane-wave PAW DFT in our DFT code, in periodic amorphous cells of about 72 metal atoms that a learned potential quenched and r²SCAN relaxed. r²SCAN found the structures, and the hybrids are single points there. DD-PBE0 has 1/ε∞ of exact exchange, and HISS is a double range-separated hybrid. Each site is an O that was chosen beside its cell's widest void. \"HSE06, relaxed\" is no single point, but has each structure converged again in HSE06. At each charge DFT relaxed starting structures about the site. Where a first round of those gave a form of the wanted sort, with an even number of electrons, a learned potential proposed more. The lowest form of that sort was taken, which needn't be the lowest in the cell. Where hops were searched, it then settled, step by step, into any lower minimum that it reaches with its charge kept, either over less than 0.2 eV or, if that minimum is no hop away, by a way no higher than its lowest hop. The film wasn't annealed about it. Only whole, neutral N₂ was searched. The first starts lay within about 3.5 Å of the chosen O, and were followed wherever they relaxed to. No dispersion correction was added, which would lower a molecule's energy in the film. Its turning and rattling are treated as harmonic vibrations, which is crude in a wide void. A formation energy counts from the free molecule at rest. A site that has no such form, as one that traps nothing, has no value. Two sites that lead to one form count once. The methods share their sites, so they can agree on a difference that is only the sites' scatter. At 30 sites of ten such defects in three compositions, r²SCAN's search was repeated with up to twice the starts and other random shakes. Of their 55 forms, 51 kept their energy within 0.05 eV. The other four differed by 0.3 to 0.5 eV (20 to 35% of r²SCAN's mean gap), two each way, so a search can miss a lower form. In cells four times as large, relaxed again in r²SCAN at the lower cutoff and with no new search, 55 formation energies moved by 0.13 eV, and 39 levels by 0.12 (root mean squares; both about 9% of that gap). Those of charged added O, of two holes and of two trapped electrons moved by up to 0.5. At the same structures, 16 r²SCAN levels differed in VASP by 0.04 eV, and 47 formation energies by 0.08 (root mean squares; 3 and 6% of that gap). No energy or level of this defect in an amorphous film was compared with a measurement, so those and their trends with composition are unchecked."], "members": [{"member": "5.84 g/cm³, cooled at 10 K/ps", "note": "Over 8 of 8 sites, with a standard error of about 0.19. Hops were searched at 8 sites, which lets a form settle lower.", "r²SCAN": 0.83, "HSE06": 1.2, "DD-PBE0": 1.17, "HISS": 1.07, "HSE06, relaxed": 1.2}, {"member": "5.53 g/cm³, cooled at 10 K/ps", "note": "Over 8 of 8 sites, with a standard error of about 0.14. Hops were searched at 8 sites, which lets a form settle lower.", "r²SCAN": 0.28, "HSE06": 0.59, "DD-PBE0": 0.56, "HISS": 0.5, "HSE06, relaxed": 0.59}, {"member": "5.24 g/cm³, cooled at 10 K/ps", "note": "Over 8 of 8 sites, with a standard error of about 0.05. Hops were searched at 8 sites, which lets a form settle lower.", "r²SCAN": -0.09, "HSE06": 0.13, "DD-PBE0": 0.11, "HISS": 0.07, "HSE06, relaxed": 0.12}, {"member": "4.75 g/cm³, cooled at 10 K/ps", "note": "Over 8 of 8 sites, with a standard error of about 0.02. Hops were searched at 8 sites, which lets a form settle lower.", "r²SCAN": -0.21, "HSE06": -0.08, "DD-PBE0": -0.08, "HISS": -0.1}], "agreement": {"margin": 0.26, "all methods": {"on_each_member's_sign": {"agree": 2, "disagree": 0, "too_close_to_tell": 2}, "on_each_pair's_order": {"agree": 5, "disagree": 0, "too_close_to_tell": 1}}, "HSE06 against r²SCAN": {"on_each_member's_sign": {"agree": 2, "disagree": 0, "too_close_to_tell": 2}, "on_each_pair's_order": {"agree": 5, "disagree": 0, "too_close_to_tell": 1}, "mean_difference": 0.258, "mean_absolute_difference_as_percent_of_the_mean_size": 73.0, "mean_absolute_difference_in_changes_between_members_as_percent_of_their_mean_size": 23.2}, "DD-PBE0 against r²SCAN": {"on_each_member's_sign": {"agree": 2, "disagree": 0, "too_close_to_tell": 2}, "on_each_pair's_order": {"agree": 5, "disagree": 0, "too_close_to_tell": 1}, "mean_difference": 0.237, "mean_absolute_difference_as_percent_of_the_mean_size": 67.4, "mean_absolute_difference_in_changes_between_members_as_percent_of_their_mean_size": 20.3}, "HISS against r²SCAN": {"on_each_member's_sign": {"agree": 2, "disagree": 0, "too_close_to_tell": 2}, "on_each_pair's_order": {"agree": 5, "disagree": 0, "too_close_to_tell": 1}, "mean_difference": 0.183, "mean_absolute_difference_as_percent_of_the_mean_size": 51.8, "mean_absolute_difference_in_changes_between_members_as_percent_of_their_mean_size": 12.9}, "HSE06, relaxed against r²SCAN": {"on_each_member's_sign": {"agree": 2, "disagree": 0, "too_close_to_tell": 1}, "on_each_pair's_order": {"agree": 3, "disagree": 0}, "mean_difference": 0.297, "mean_absolute_difference_as_percent_of_the_mean_size": 74.2, "mean_absolute_difference_in_changes_between_members_as_percent_of_their_mean_size": 17.4}}}]}